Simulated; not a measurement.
{"formula": "BiAuO3", "space_group": "Pbcm", "property": "a calculation that gave no result", "of": {"calculation": "a search for hops in a learned potential", "settings": {"ion": "Bi", "by": "interstitial"}}, "method": {"name": "a search for hops in a learned potential, for the crystal as relaxed in r²SCAN", "program": "UPET 0.3.1, and the DFT code"}, "caution": "The crystal's structure or ground state is in some doubt; see the notes after the results.", "structure": {"cell": {"a": 4.057, "b": 13.06, "c": 5.599}, "sites": [["Bi", "4d", 0.2044, 0.0765, 0.25], ["Au", "4d", 0.4119, 0.8293, 0.25], ["O", "4c", 0.3461, 0.25, 0], ["O", "8e", 0.2299, 0.5732, 0.5109]], "relaxed_in": "r²SCAN", "starting_structure": "a guess, made by putting other elements into another crystal's structure, and relaxing or resizing it with learned potentials"}, "ground_state": {"method": "r²SCAN", "program": "dft", "energy_above_hull_meV_per_atom": 5, "magnetic_order": "none"}, "notes_on_the_results": {"notes": ["No barrier is given for interstitial Bi, since the search in the learned potential failed to reach the saddle of a hop that may decide the barrier, and a second search, in PET-OMat, gave no sound path either. So DFT had no sound path to calculate. The search ran in the learned potential PET-MAD, in a supercell of 80 atoms that repeats every 9.9 Å, with the crystal's lattice held. The interstitial and its saddles were then relaxed again in a cell of 320 atoms (17.2 Å), whose energies are given. The potential has no notion of charge. The interstitial can rest in several forms. Form A is at (0.17, 0.80, 0.20), with 5 O at 2.22 to 2.59 Å, 1 more O at 2.74 Å and 3 Au at 2.92 to 3.39 Å (1 atom of Au has moved 1.9 Å). Form B, which is 0.49 eV higher, is at (0.40, 0.37, 0.25), with 3 O at 2.12 to 2.25 Å, 4 more O at 2.50 to 3.10 Å, 2 Au at 2.93 to 3.40 Å and 3 Bi at 3.15 to 3.33 Å (1 atom of Au has moved 2.1 Å). Energies are counted from the interstitial's lowest form. The interstitial's lowest hops are one from form A to form A, of 2.64 Å in the bc plane, with its saddle at 2.35 eV; one from form A to form A, in which 2 atoms move together, by 3.62 and 3.38 Å, at 2.99 eV. Of 40 candidate hops, 2 were followed to a saddle. As the potential relaxes them, without DFT, the hops that it followed to a saddle cross the crystal along c at 2.35 eV, which is at best an upper limit. That figure doesn't count as a value. As the potential relaxes it, a form of the interstitial has equivalent places 0.5 Å apart, which the search counts as one. No saddle was sought for the step between them, so if the path needs that step, the barrier may be higher. Halfway along, and roughly relaxed by the potential in the smaller cell, one hop whose saddle wasn't reached lies at 0.67 eV. The search broke down there, so that is no result. Its band had its highest image at 4.62 eV when given up, which is no result either. The search was then repeated with PET-OMat as the potential. As the potential relaxes them, without DFT, the hops that it followed to a saddle cross the crystal along c at 2.32 eV, which is at best an upper limit. That figure doesn't count as a value. Halfway along, and roughly relaxed by the potential in the smaller cell, one hop whose saddle wasn't reached lies at 0.13 eV. The search broke down there, so that is no result. Its band had its highest image at 4.13 eV when given up, which is no result either. Every barrier, place, length and energy here, but the perfect crystal's, comes from structures that the learned potential relaxed and DFT didn't. Fixed settings of the search for hops, unless a run says otherwise: BFGS relaxes the defect's forms to 0.015 eV/Å or for 150 steps, whichever comes first. Each hop is first relaxed halfway along, in up to 5 of the roomiest ways past the atoms in between. Only hops that may bear on a barrier, and a few more, get a band, by one of those ways. Another way gets one only if its middle lies below that band's top, so a lower way can be missed. A band starts with 5 to 9 images between its ends, and has springs of 1 eV/Å² and the improved tangent. FIRE moves it to 0.3 eV/Å or for 25 steps, and then, with its top image climbing and looser limits for the others, to 0.04 eV/Å or for 80 steps. A band that passes a resting place is split there. A top image that hasn't settled is then moved on its own, by BFGS. A hop is given up if its ends relax to other places, if over 0.12 eV/Å is left on its top image, or if an atom jumps over 2.2 Å between images. In a larger cell BFGS relaxes each form and saddle to 0.01 eV/Å or for 110 steps, with a saddle kept from moving along its unstable mode, or along its band if none is found. It counts as lost there if its fastest atom's distance to one of its 4 nearest neighbours changes by over 0.3 Å. Any band still running 120 minutes into the search is stopped, and so is any relaxation at 180 minutes. Fixed settings of the denser bands in PET-MAD: up to 12 hops that still have no saddle, and may decide the easiest path or the barrier that was asked for, get such bands from two starts, and keep the lower. Those have 7 to 35 images between their ends, whatever number the run has set, and springs of 5 eV/Å². FIRE moves them whole for up to 250 steps, and only then do their top images climb, by BFGS. They are given up 220 minutes into the search, and in this potential the search's other two limits on time are 180 minutes longer than usual. Within one search, any second potential only recalculates the energies, with no atom moved, and its figures aren't given here.", "The remaining notes are on the crystal's structure and ground state.", "In our tests on compounds of Rh, Ir, Pd, Pt or Au with oxygen or a halogen, so narrow a gap in r²SCAN was typically 45 to 65% narrower than HSE06's, which may itself be too wide."]}, "run_times": {"this_calculation": ["The learned potential PET-MAD, relaxations and nudged elastic bands for an interstitial's hops, then single points of the smaller cell in PET-OMat (81 atoms, at least 2 paths, minima and saddles relaxed again with 321 atoms): 4.1 h on 16 vCPUs (AMD EPYC).", "The learned potential PET-OMat, relaxations and nudged elastic bands for an interstitial's hops, then single points of the smaller cell in PET-MAD (81 atoms, at least 1 path, minima and saddles relaxed again with 321 atoms): 3.7 h on 16 vCPUs (AMD EPYC).", "Together these used 124 vCPU-hours."]}}